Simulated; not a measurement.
{"formula": "Ti2InSb3", "space_group": "P-4m2", "property": "plasma frequency and Fermi velocity", "method": {"name": "r²SCAN", "program": "The DFT code and BoltzTraP2 26.3.1", "known_error": "In our tests on 28 metals, its plasma frequencies missed the measured ones by 13% in the median and were mostly too high, most of all in the magnets Fe and FeSn, at 1.7 and 2.6 times the measured."}, "notes": ["BoltzTraP2 interpolated the bands from 918 irreducible k-points. The sums over the Fermi surface are at 300 K, without spin–orbit coupling, averaged over magnetic domains. The plasma frequency is Drude's, unscreened. All electrons are taken to have one mean free path λ, which isn't calculated. Correlations that make electrons heavier are left out.", "These are the figures of the magnetic order that is given, and can change much with that order."], "caution": "The crystal's structure or ground state is in some doubt; see the notes after the results.", "structure": {"cell": {"a": 3.969, "c": 8.361}, "sites": [["Ti", "2g", 0, 0.5, 0.2679], ["In", "1a", 0, 0, 0], ["Sb", "1b", 0.5, 0.5, 0], ["Sb", "2g", 0, 0.5, 0.6184]], "relaxed_in": "r²SCAN", "starting_structure": "a guess, made by putting other elements into a structure that a learned potential had relaxed, and scaling its cell"}, "values": {"plasma_frequency_eV": 2.08, "rms_fermi_velocity_1e5_m_per_s": 3.86, "resistivity_times_mean_free_path_1e-16_ohm_m2": 48.6, "lowest_plasma_frequency_eV": 1.46, "highest_plasma_frequency_eV": 2.33, "resistivity_times_mean_free_path_along_best_axis_1e-16_ohm_m2": 40.3, "resistivity_times_mean_free_path_along_worst_axis_1e-16_ohm_m2": 83.2}, "ground_state": {"method": "r²SCAN", "program": "dft", "energy_above_hull_meV_per_atom": 164, "magnetic_order": "antiferromagnetic"}, "notes_on_the_results": {"notes": ["The plasma frequency is 2.33 eV in the ab plane and 1.46 along c, with a root mean square of 2.08. On their own k-mesh, these sums have 0.24 states per eV and atom at the Fermi level.", "The resistivity times λ is 40.3 × 10⁻¹⁶ Ω m² in the ab plane and 83.2 along c, with a harmonic mean of 48.6.", "The remaining notes are on the crystal's structure and ground state.", "Only some starts reach its moments, and DFT often gives such a metal moments that the real one lacks, so this one's may not be real."]}, "run_times": {"this_property": ["r²SCAN single point with band energies, 7 runs (12 atoms, 384 k-points, spin-polarised): from 35 s (bands at 64 k-points) to 1.9 min (bands at 918 k-points) on 16 vCPUs (AMD EPYC), summing to 8.4 min.", "BoltzTraP2, band interpolation and Boltzmann transport, 4 runs (12 atoms, 12 bands): from 4 s (64 irreducible k-points) to 7 s (918 irreducible k-points) on 4 vCPUs (AMD EPYC), summing to 22 s.", "Together these used 2.3 vCPU-hours."]}}